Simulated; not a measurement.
{"property": "how strain changes a point defect's energies", "host": "silicon", "formula": "Si", "defect": "Ga on a site of Si paired with Zn on a site of Si", "symbol": "Ga_Si–Zn_Si", "method": "Plane-wave PAW DFT, in a supercell of 256 sites with one k-point away from Γ, Gaussian smearing of 0.01 eV and no symmetry, at 0 K and without vibrations, dispersion or spin–orbit coupling. Each charge starts from its own lowest site, structure and spin, which a search of many sites, rebonded shapes and random moves had found in r²SCAN and HSE06, without strain and with an older build. HSE06 relaxed the atoms to 0.005 eV/Å without strain, and to 0.01 at each strain of the series. DD-r²SCAN and r²SCAN each moved the atoms again, without strain. Each method has its own lattice and elastic constants, and its cutoff's middle is 390 eV in HSE06, 450 eV in DD-r²SCAN and 450 eV in r²SCAN. DD-r²SCAN is a dielectric-dependent global hybrid on r²SCAN, whose 8.5% of exact exchange is the inverse of r²SCAN's optical permittivity. G₀W₀ gives only the slope of the host's gap, on r²SCAN's orbitals and lattice and among 6×6×6 k-points, and warned that its gap or screening isn't converged. Each relaxed cell was searched for lower electronic states, with an open shell's net spin held. A strained one starts from the unstrained structure and magnetic order, so another form may come lower under strain. Dipoles come from the stress less the perfect supercell's, averaged over the defect's own symmetry. Charged formation energies have Kumagai and Oba's correction, with r²SCAN's static permittivity and its slope in the strain. Their dipoles take the band edge's own slope, in place of the program's estimated offset.", "known_error": "Against measurements, and as a share of their mean size, HSE06 missed the volumes of 12 dopants in Si, Ge, GaAs and diamond by 20% on average, the pressure shifts of 16 levels in Si, Ge, GaAs and InP by 19%, and the traceless dipoles of 6 defects in Si and diamond by 26%, with every clear sign right. Most of those levels' shifts are largely the band's own. No other host was checked, and so no oxide or nitride.", "definitions": "Strain and stress are positive in tension. The conventional cell's a lies along x and its b in the plane of x and y, and tensors are listed as xx, yy, zz, yz, xz and xy. The elastic dipole is minus the formation energy's slope in the strain, with the atoms' chemical potentials fixed. The relaxation volume is that energy's slope in the pressure, where 1 Å³ is 6.24 meV/GPa. It's the crystal's change of volume at a fixed number of sites. An atom's listed neighbours are only its nearest, and may leave out bonds that are over about a tenth longer. A charged defect's values depend on where its electrons go, and have the Fermi level tied to the valence band's top unless they name the conduction band. Where a strain splits either edge, dipoles and slopes take its mean, while the series takes the highest valence state and the lowest conduction one. Under biaxial strain the crystal is a film on the named plane with a free face, and under uniaxial stress a bar along the named direction with free sides, both by linear elasticity. Slopes are for the printed orientation under each equivalent plane or direction. The series takes at each sign the one that lowers the energy most, as if the defect could turn. Each charge is oriented and turned by itself, so the difference of two charges' printed slopes needn't be a level's.", "notes": [], "host_crystal": {"space_group": "Fd-3m", "a_b_c_Å": {"HSE06": [5.439, 5.439, 5.439], "DD-r²SCAN": [5.438, 5.438, 5.438], "r²SCAN": [5.444, 5.444, 5.444]}, "volume_per_atom_Å3": {"HSE06": 20.11, "DD-r²SCAN": 20.1, "r²SCAN": 20.17}, "bulk_modulus_GPa": {"HSE06": 98, "DD-r²SCAN": 99, "r²SCAN": 97}, "elastic_constants_in_HSE06_GPa": {"C11": 169, "C12": 63, "C44": 81}, "band_gap_eV": {"HSE06": 1.14, "DD-r²SCAN": 1.13, "r²SCAN": 0.77}, "gap_under_pressure_meV_per_GPa": {"HSE06": -17.8, "DD-r²SCAN": -17.0, "r²SCAN": -17.7, "G₀W₀": -15.4}, "dipole_to_add_per_unit_charge_for_the_conduction_band_in_HSE06_eV": [-1.7, -1.7, -1.7, 0.0, 0.0, 0.0]}, "states": [{"charge": 0, "net_spin_μB": 1, "structure_in_HSE06": {"point_group_within_0.04_Å": "m", "in_words": "One Zn has 3 Si at 2.34 to 2.44 Å, and lies 0.32 Å from a site of Si, which in the perfect crystal has 4 neighbours at a mean 2.35 Å. One Ga has 3 Si at 2.37 to 2.38 Å, and lies 0.30 Å from a site of Si, which in the perfect crystal has 4 neighbours at a mean 2.35 Å. The largest moments, in μB, are 0.20 on Si and 0.12 on Zn.", "nearest_atoms_Å": ["Zn -0.84 0.88 -0.84", "Ga 0.84 -0.88 0.84", "Si -2.11 2.00 0.78", "Si 0.78 2.00 -2.11", "Si -0.80 -2.08 2.06", "Si 2.06 -2.08 -0.80", "Si 2.06 0.76 2.06", "Si -2.09 -0.81 -2.09"]}, "Bader_charges_and_volumes_in_HSE06": "Zn +0.14 e and 19.4 Å³; Ga +0.25 e and 20.6 Å³", "elastic_dipole_eV": {"HSE06": [6.3, 3.8, 6.3, 1.9, -5.6, 1.9], "DD-r²SCAN": [5.4, 2.9, 5.4, 1.9, -5.7, 1.9], "r²SCAN": [4.9, 2.4, 4.9, 2.0, -5.8, 2.0]}, "relaxation_volume_Å3": {"HSE06": 9.0, "DD-r²SCAN": 7.4, "r²SCAN": 6.7}, "slopes_of_the_formation_energy": {"meV_per_%_of_biaxial_strain": {"(0 0 1), (1 0 0)": {"HSE06": -54, "DD-r²SCAN": -43, "r²SCAN": -37}, "(0 1 0)": {"HSE06": -98, "DD-r²SCAN": -88, "r²SCAN": -80}}, "meV_per_%_of_strain_under_uniaxial_stress": {"[1 1 0], [0 1 1]": {"HSE06": -46, "DD-r²SCAN": -41, "r²SCAN": -39}, "[1 -1 0], [0 1 -1]": {"HSE06": -5, "DD-r²SCAN": 1, "r²SCAN": 4}, "[1 0 -1]": {"HSE06": -106, "DD-r²SCAN": -102, "r²SCAN": -99}, "[1 0 1]": {"HSE06": 14, "DD-r²SCAN": 20, "r²SCAN": 24}}}}, {"charge": -1, "net_spin_μB": 0, "structure_in_HSE06": {"point_group_within_0.04_Å": "3m", "in_words": "One Zn has 3 Si at 2.33 Å, and lies 0.32 Å from a site of Si, which in the perfect crystal has 4 neighbours at a mean 2.35 Å. One Ga has 3 Si at 2.37 Å, and lies 0.29 Å from a site of Si, which in the perfect crystal has 4 neighbours at a mean 2.35 Å.", "nearest_atoms_Å": ["Ga -0.86 0.86 0.86", "Zn 0.86 -0.86 -0.86", "Si -0.79 -2.03 -2.03", "Si 2.03 0.79 -2.03", "Si 2.03 -2.03 0.79", "Si 0.78 2.07 2.07", "Si -2.07 2.07 -0.78", "Si -2.07 -0.78 2.07"]}, "Bader_charges_and_volumes_in_HSE06": "Zn +0.15 e and 18.7 Å³; Ga +0.28 e and 20.3 Å³", "elastic_dipole_eV": {"HSE06": [5.1, 5.1, 5.1, -4.1, 4.1, 4.1], "DD-r²SCAN": [4.3, 4.3, 4.3, -4.2, 4.2, 4.2], "r²SCAN": [3.9, 3.9, 3.9, -4.3, 4.3, 4.3]}, "relaxation_volume_Å3": {"HSE06": 8.3, "DD-r²SCAN": 7.0, "r²SCAN": 6.4}, "relaxation_volume_with_the_Fermi_level_at_the_conduction_band_Å3": {"HSE06": 11.2, "DD-r²SCAN": 9.8, "r²SCAN": 9.3}, "slopes_of_the_formation_energy": {"meV_per_%_of_biaxial_strain": {"(0 0 1), (0 1 0), (1 0 0)": {"HSE06": -64, "DD-r²SCAN": -55, "r²SCAN": -49}}, "meV_per_%_of_strain_under_uniaxial_stress": {"[1 1 0], [1 0 1], [0 1 -1]": {"HSE06": -74, "DD-r²SCAN": -70, "r²SCAN": -68}, "[1 -1 0], [1 0 -1], [0 1 1]": {"HSE06": 14, "DD-r²SCAN": 19, "r²SCAN": 22}}}}], "levels": [{"transition": "(0/-1)", "above_the_valence_band_eV": {"HSE06": 0.23, "DD-r²SCAN": 0.23, "r²SCAN": 0.11}, "growth_of_its_distance_from_the_valence_band_meV_per_GPa": {"HSE06": -4, "DD-r²SCAN": -2, "r²SCAN": -2}, "growth_of_its_distance_from_the_conduction_band_meV_per_GPa": {"HSE06": -14, "DD-r²SCAN": -15, "r²SCAN": -16}}], "agreement_of_the_methods": "Each of the defect's volumes and slopes has 3 methods. Of the 12 that aren't close to zero, they agree on every sign, and their range is a median 21% of the largest size.", "series_in_HSE06": {"hydrostatic_pressure": {"volume_change_%": [-1.5, 0.0, 1.5], "pressure_GPa": [1.52, 0.0, -1.42], "band_gap_eV": [1.109, 1.136, 1.162], "charge_0": {"change_in_formation_energy_meV": [80, 0, -85], "mean_distance_from_Zn_to_its_3_nearest_Si_Å": [2.363, 2.376, 2.388], "mean_distance_from_Ga_to_its_3_nearest_Si_Å": [2.361, 2.37, 2.38]}, "charge_-1": {"change_in_formation_energy_meV": [74, 0, -79], "mean_distance_from_Zn_to_its_3_nearest_Si_Å": [2.324, 2.335, 2.346], "mean_distance_from_Ga_to_its_3_nearest_Si_Å": [2.358, 2.368, 2.378]}, "(0/-1)_above_the_valence_band_eV": [0.227, 0.233, 0.238]}, "biaxial_strain_on_(0 0 1)_unless_another_is_named": {"strain_%": [-2.0, -1.0, 0.0, 1.0, 2.0], "stress_GPa": [-3.92, -1.9, 0.0, 1.8, 3.49], "volume_change_per_unit_strain": 1.26, "band_gap_eV": [0.89, 1.015, 1.136, 0.965, 0.799], "rise_of_the_valence_top_beyond_its_mean_slope_meV": [97, 46, 0, 86, 169], "what_spin–orbit_coupling_would_add_to_that_rise_meV": [0, 0, 0, -14, -16], "charge_0": {"plane": ["(0 0 1)", "(0 0 1)", null, "(0 1 0)", "(0 1 0)"], "change_in_formation_energy_meV": [-8, 21, 0, -108, -233], "mean_distance_from_Zn_to_its_3_nearest_Si_Å": [2.354, 2.363, 2.376, 2.387, 2.398], "mean_distance_from_Ga_to_its_3_nearest_Si_Å": [2.355, 2.362, 2.37, 2.378, 2.386]}, "charge_-1": {"change_in_formation_energy_meV": [-35, 4, 0, -163, -343], "mean_distance_from_Zn_to_its_3_nearest_Si_Å": [2.319, 2.326, 2.335, 2.345, 2.355], "mean_distance_from_Ga_to_its_3_nearest_Si_Å": [2.354, 2.36, 2.368, 2.376, 2.386]}, "(0/-1)_above_the_valence_band_eV": [0.206, 0.215, 0.233, 0.178, 0.122]}, "uniaxial_stress_along_[1 1 0]_unless_another_is_named": {"strain_%": [-1.0, 0.0, 1.0], "stress_GPa": [-1.76, 0.0, 1.7], "volume_change_per_unit_strain": 0.59, "band_gap_eV": [1.027, 1.136, 1.048], "rise_of_the_valence_top_beyond_its_mean_slope_meV": [74, 0, 40], "what_spin–orbit_coupling_would_add_to_that_rise_meV": [-13, 0, -5], "charge_0": {"direction": ["[1 0 1]", null, "[1 0 -1]"], "change_in_formation_energy_meV": [-25, 0, -105], "mean_distance_from_Zn_to_its_3_nearest_Si_Å": [2.372, 2.376, 2.383], "mean_distance_from_Ga_to_its_3_nearest_Si_Å": [2.369, 2.37, 2.377]}, "charge_-1": {"direction": ["[1 -1 0]", null, "[1 1 0]"], "change_in_formation_energy_meV": [-102, 0, -113], "mean_distance_from_Zn_to_its_3_nearest_Si_Å": [2.333, 2.335, 2.342], "mean_distance_from_Ga_to_its_3_nearest_Si_Å": [2.366, 2.368, 2.374]}, "(0/-1)_above_the_valence_band_eV": [0.156, 0.233, 0.224]}}, "run_times": ["HSE06 relaxation and search for lower states of the perfect supercell, in the DFT code (256 atoms): 30 s on one H200.", "HSE06 relaxation and search for lower states, in the DFT code, 2 runs (256 atoms): 58 to 88 s each on one H100.", "HSE06 relaxations and searches for lower states under strain of the perfect supercell, in the DFT code, 3 runs (256 atoms): 59 to 105 s each on one H100.", "HSE06 relaxations and searches for lower states under strain of the perfect supercell, in the DFT code, 4 runs (256 atoms): 56 to 65 s each on one H200.", "HSE06 relaxations and searches for lower states under strain, in the DFT code, 2 runs (256 atoms): 293 to 320 s each on one H100.", "DD-r²SCAN relaxation and search for lower states of the perfect supercell, in the DFT code (256 atoms): 47 s on one H200.", "DD-r²SCAN relaxation and search for lower states, in the DFT code, 2 runs (256 atoms): 58 to 70 s each on one H100.", "r²SCAN relaxation and search for lower states of the perfect supercell, in the DFT code (256 atoms): 158 s on 16 vCPUs (AMD EPYC).", "r²SCAN relaxation and search for lower states, in the DFT code, 2 runs (256 atoms): 351 to 1,172 s each on 16 vCPUs (Intel Xeon)."]}